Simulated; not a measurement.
{"formula": "La2Ni4InSi3", "space_group": "P-4m2", "property": "plasma frequency and Fermi velocity", "method": {"name": "r²SCAN", "program": "The DFT code and BoltzTraP2 26.3.1", "known_error": "In our tests on 28 metals, its plasma frequencies missed the measured ones by 13% in the median and were mostly too high, most of all in the magnets Fe and FeSn, at 1.7 and 2.6 times the measured."}, "notes": ["BoltzTraP2 interpolated the bands from 765 irreducible k-points. The sums over the Fermi surface are at 300 K, without spin–orbit coupling. The plasma frequency is Drude's, unscreened. All electrons are taken to have one mean free path λ, which isn't calculated. Correlations that make electrons heavier are left out."], "structure": {"cell": {"a": 4.167, "c": 9.844}, "sites": [["La", "2g", 0, 0.5, 0.2385], ["Ni", "1a", 0, 0, 0], ["Ni", "1b", 0.5, 0.5, 0], ["Ni", "2g", 0, 0.5, 0.6457], ["In", "1c", 0.5, 0.5, 0.5], ["Si", "1d", 0, 0, 0.5], ["Si", "2g", 0, 0.5, 0.8844]], "relaxed_in": "r²SCAN", "starting_structure": "a guess, made by putting other elements into a known structure and scaling its cell"}, "values": {"plasma_frequency_eV": 4.09, "rms_fermi_velocity_1e5_m_per_s": 4.02, "resistivity_times_mean_free_path_1e-16_ohm_m2": 12.9, "lowest_plasma_frequency_eV": 3.16, "highest_plasma_frequency_eV": 4.48, "resistivity_times_mean_free_path_along_best_axis_1e-16_ohm_m2": 10.3, "resistivity_times_mean_free_path_along_worst_axis_1e-16_ohm_m2": 26.0}, "ground_state": {"method": "r²SCAN", "program": "dft", "energy_above_hull_meV_per_atom": 70, "magnetic_order": "none"}, "notes_on_the_results": {"notes": ["The plasma frequency is 4.48 eV in the ab plane and 3.16 along c, with a root mean square of 4.09. On their own k-mesh, these sums have 0.68 states per eV and atom at the Fermi level.", "The resistivity times λ is 10.3 × 10⁻¹⁶ Ω m² in the ab plane and 26.0 along c, with a harmonic mean of 12.9."]}, "run_times": {"this_property": ["r²SCAN single point with band energies (10 atoms, 256 k-points, bands at 56 k-points): 27 s on 4 vCPUs (AMD EPYC).", "r²SCAN single point with band energies, 6 runs (10 atoms, 256 k-points): from 11 s (bands at 126 k-points) to 28 s (bands at 765 k-points) on 16 vCPUs (AMD EPYC), summing to 2.1 min.", "BoltzTraP2, band interpolation and Boltzmann transport, 4 runs (10 atoms, 8 bands): from 4 s (56 irreducible k-points) to 9 s (765 irreducible k-points) on 4 vCPUs (AMD EPYC), summing to 23 s.", "Together these used 37 vCPU-minutes."]}}